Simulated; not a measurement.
{"material": "Cmce LaOS(110) on P-3m1 La₂O₂Se(0001)", "family": "junctions of semiconductors and insulators", "design": {"substrate": "La2O2Se", "film": "LaOS", "fit": 1}, "method": "One abrupt interface between two stoichiometric slabs in vacuum, at 0 K, with the film strained to the substrate. Indices are on the axes of each space group's standard setting. Each crystal was relaxed beforehand in r²SCAN+rVV10 in VASP. The learned potential PET-MAD ranked its faces and endings, and with D3 chose the arrangement, and but for magnetic metals and some other magnets set the film's thinning and inner displacements and each slab's far face, which DFT holds as they are. r²SCAN+rVV10 in our DFT code (PAW, 480 eV, dipole correction) relaxed up to 6 Å on each side of the interface, and the same atoms of each slab alone, for up to three pairs of endings. The values are those of the pair with the highest work of separation less the cost of its two cuts, which is the potential's less what the bare slabs gain in DFT. Band edges are those of the unstrained bulk crystals in HSE06, plus any spin–orbit shift from r²SCAN in VASP, lined up by the atoms' potentials in each slab's middle, and followed to the interface along any field there.", "check_against_measurements": {"summary": "The valence offsets were compared with published measurements on 103 pairs, whatever face was measured, and the conduction offsets on 40, many of them derived from measured gaps. They were 0.91 and 0.93 eV off (root mean square). Half of the valence offsets were within 0.38 eV, but 19 missed by over 1 eV, and the worst by 3.9 eV. Sorted afterwards, those with a face that is said to be made neutral by a partly filled plane, or with a warning of a field, did no better than predicting no change, and those with a gap of over 6 eV were about 1.2 eV off. The work and the dipole are unchecked. About a fifth of the library was added after this comparison: most of its magnets, ordered alloys and semimetals, every crystal of over 24 atoms, and those with Pr, Nd or a noble gas.", "properties": {"valence offset": {"bar": "missed, with a mean error in a change of 0.92 eV, against a bar of 0.35 and 1.76 for predicting no change", "least_change_taken_as_resolved": "0.95 eV"}, "conduction offset": {"bar": "missed, with a mean error in a change of 0.70 eV, against a bar of 0.35 and 1.42 for predicting no change", "least_change_taken_as_resolved": "0.95 eV"}}}, "known_limit": "Our DFT code often warns that a k-mesh, which is shifted off Γ, lacks the crystal's symmetry. For 107 bulk crystals with that warning, the HSE06 gaps were within 0.1 eV of VASP's. Its effect on the slabs is untested.", "warnings": ["Nothing tests how far the two crystals would react in time, or whether this interface could be grown. Other faces, endings or oxygen contents can give very different values."], "caution": "Some of these results are doubtful; see the notes after them.", "substrate": {"formula": "La2O2Se", "space_group": "P-3m1", "lattice_lengths_A": [4.074, 4.074, 7.153], "face": "(0001)", "cells_in_the_ending": 1, "outer_planes_before_relaxing": "O, La at 0.6 Å, Se at 2.7 Å", "on_the_relaxed_bare_face": "each element's outermost atom lies at a depth of 0.0 Å for O, 0.6 Å for La and 2.6 Å for Se", "hse06_gap_eV": 3.26, "r2scan_rvv10_gap_without_spin_orbit_coupling_eV": 2.71, "spin_orbit_coupling_included": true, "bare_ionisation_energy_eV": 4.8, "bare_electron_affinity_eV": 1.54}, "film": {"formula": "LaOS", "space_group": "Cmce", "lattice_lengths_A": [13.189, 5.927, 5.923], "face": "(110)", "cells_in_the_ending": 1, "outer_planes_before_relaxing": "LaS, O₂ at 0.9 Å, LaS at 1.6 Å, LaS at 2.8 Å", "on_the_relaxed_bare_face": "each element's outermost atom lies at a depth of 0.0 Å for S, 0.3 Å for La and 0.9 Å for O", "note": "The lattice lengths are the unstrained crystal's, and the bare levels the strained film's.", "hse06_gap_eV": 2.51, "r2scan_rvv10_gap_without_spin_orbit_coupling_eV": 1.82, "spin_orbit_coupling_included": true, "bare_ionisation_energy_eV": 3.7, "bare_electron_affinity_eV": 1.19}, "fit": "2 cells of LaOS(110) on 6 of La₂O₂Se(0001), with [1-10] along [1-100], in 86.2 Å² and 174 atoms; the film is strained by +3.2% and −2.4% in the plane and −0.2% along its normal", "values": {"valence_offset_eV": 0.54, "conduction_offset_eV": -0.21, "work_of_separation_J_per_m2": 0.85, "shortest_distance_across_A": 2.33, "interface_dipole_eV": -0.56, "alignment": "straddling (type I), with the lower conduction edge in LaOS and the higher valence edge in LaOS"}, "standard_errors": {}, "definitions": {"valence_offset_eV": "The film's valence edge less the substrate's.", "conduction_offset_eV": "The film's conduction edge less the substrate's.", "work_of_separation_J_per_m2": "The energy to part the interface into two relaxed slabs, with the film still strained.", "shortest_distance_across_A": "The shortest distance between an atom of the substrate and one of the film.", "interface_dipole_eV": "How far joining raises the film's levels against the substrate's, from where a common vacuum level puts them."}, "search": ["the learned potential PET-MAD, with D3's dispersion, relaxed 32 placings, and has a work of separation of 0.98 J/m² for this one", "La₂O₂Se ends, before relaxing and in one cell of its face, in O, La at 0.6 Å, Se at 2.7 Å", "LaOS ends, before relaxing and in one cell of its face, in LaS, O₂ at 0.9 Å, LaS at 1.6 Å, LaS at 2.8 Å"], "other_endings": [], "bonding": "shortest distance across 2.33 Å (La–O, the film's atom first); contacts within 1.17 times their covalent radii and 0.7 Å of both atoms' shortest: La–O 5.8 per nm² at 2.33–3.14 Å, O–La 4.6 per nm² at 2.36–3.13 Å, S–La 2.3 per nm² at 2.94–3.12 Å", "structure": {"cell_A": [[0.0, 7.056, 0.0], [-12.222, 0.0, 0.0], [0.0, 0.0, 53.76]], "symbols": "O La Se La O O La Se La O O La Se La O O La Se La O O La Se La O O La Se La O O La Se La O O La Se La O O La Se La O O La Se La O O La Se La O O La Se La O O La Se La O O La Se La O O La Se La O O La Se La O O La Se La O O La Se La O La S O O S La La S O O S La La S O O S La La S O O S La La S O O S La La S O O S La La S O O S La La S O O S La La S O O S La La S O O S La La S O O S La La S O O S La La S O O S La La S O O S La", "substrate_atoms": 90, "positions_from_the_learned_potential_A": [[-8.15, 2.35, 7.36], [-6.11, 1.18, 7.9], [-8.15, 0.0, 9.98], [-8.15, 2.35, 12.05], [-6.11, 1.18, 12.68], [-8.15, 2.35, 14.45], [-6.11, 1.18, 15.08], [-8.15, 0.0, 17.15], [-8.15, 2.35, 19.21], [-6.11, 1.18, 19.84], [-8.15, 2.35, 21.61], [-6.11, 1.18, 22.23], [-8.19, 0.02, 24.22], [-8.17, 2.31, 26.35], [-6.46, 0.95, 27.27], [-10.19, 5.88, 7.36], [-8.15, 4.7, 7.9], [-10.19, 3.53, 9.98], [-10.18, 5.88, 12.05], [-8.15, 4.7, 12.68], [-10.18, 5.88, 14.45], [-8.15, 4.7, 15.08], [-10.18, 3.53, 17.15], [-10.18, 5.88, 19.21], [-8.15, 4.7, 19.84], [-10.18, 5.88, 21.61], [-8.15, 4.7, 22.24], [-10.22, 3.55, 24.29], [-10.17, 5.89, 26.36], [-8.19, 4.74, 26.86], [-4.08, 2.35, 7.36], [-2.04, 1.18, 7.9], [-4.07, 0.0, 9.98], [-4.07, 2.35, 12.05], [-2.04, 1.18, 12.68], [-4.07, 2.35, 14.45], [-2.04, 1.18, 15.08], [-4.07, 0.0, 17.15], [-4.07, 2.35, 19.21], [-2.04, 1.18, 19.84], [-4.07, 2.35, 21.61], [-2.05, 1.2, 22.24], [-4.03, 0.07, 24.35], [-4.46, 2.3, 27.57], [-1.08, 0.51, 27.52], [-6.11, 5.88, 7.36], [-4.08, 4.7, 7.9], [-6.11, 3.53, 9.98], [-6.11, 5.88, 12.05], [-4.07, 4.7, 12.68], [-6.11, 5.88, 14.45], [-4.07, 4.7, 15.08], [-6.11, 3.53, 17.15], [-6.11, 5.88, 19.21], [-4.07, 4.7, 19.84], [-6.11, 5.88, 21.61], [-4.08, 4.69, 22.27], [-6.13, 3.46, 24.24], [-6.16, 5.95, 26.07], [-5.42, 4.27, 27.37], [-0.0, 2.35, 7.36], [-10.19, 1.18, 7.9], [-0.0, 0.0, 9.98], [-0.0, 2.35, 12.05], [-10.18, 1.18, 12.68], [-0.0, 2.35, 14.45], [-10.18, 1.18, 15.08], [0.0, 0.0, 17.15], [-0.0, 2.35, 19.21], [-10.18, 1.18, 19.84], [-0.0, 2.35, 21.61], [-10.18, 1.19, 22.21], [-12.16, 0.05, 24.23], [-12.03, 2.22, 26.59], [-10.07, 1.15, 26.67], [-2.04, 5.88, 7.36], [-0.0, 4.7, 7.9], [-2.04, 3.53, 9.98], [-2.04, 5.88, 12.05], [-0.0, 4.7, 12.68], [-2.04, 5.88, 14.45], [-0.0, 4.7, 15.08], [-2.04, 3.53, 17.15], [-2.04, 5.88, 19.21], [-0.0, 4.7, 19.84], [-2.04, 5.88, 21.61], [-0.0, 4.69, 22.25], [-2.05, 3.43, 24.47], [-1.83, 6.0, 26.04], [-0.07, 4.68, 27.0], [-7.26, 1.05, 46.13], [-11.18, 6.02, 46.4], [-11.96, 2.52, 45.48], [-8.62, 2.59, 45.42], [-9.64, 6.39, 45.0], [-7.21, 4.28, 44.66], [-10.29, 2.21, 43.85], [-0.41, 7.04, 43.52], [-11.82, 3.84, 42.91], [-8.76, 3.87, 42.84], [-8.03, 0.6, 42.19], [-10.29, 5.47, 41.99], [-7.25, 3.38, 41.07], [-11.08, 1.21, 40.85], [-11.83, 5.0, 40.22], [-8.77, 5.03, 40.16], [-9.52, 1.76, 39.53], [-7.24, 6.65, 39.31], [-10.29, 4.56, 38.37], [-0.35, 2.39, 38.15], [-11.83, 6.18, 37.52], [-8.77, 6.21, 37.46], [-8.03, 2.95, 36.84], [-10.3, 0.77, 36.61], [-7.25, 5.75, 35.67], [-11.08, 3.58, 35.45], [-11.83, 0.31, 34.83], [-8.77, 0.34, 34.76], [-9.52, 4.13, 34.14], [-7.24, 1.96, 33.91], [-10.3, 6.93, 33.01], [-0.38, 4.71, 32.79], [-11.81, 1.49, 32.04], [-8.72, 1.53, 32.03], [-7.98, 5.39, 31.6], [-10.23, 2.98, 31.01], [-7.16, 1.04, 30.28], [-11.04, 5.82, 30.39], [-11.95, 2.67, 29.27], [-8.53, 2.71, 29.3], [-9.57, 6.61, 29.14], [-7.17, 4.44, 29.0], [-1.15, 1.05, 46.13], [-5.07, 6.02, 46.4], [-5.85, 2.52, 45.48], [-2.51, 2.59, 45.42], [-3.53, 6.39, 45.0], [-1.1, 4.28, 44.66], [-4.18, 2.21, 43.85], [-6.52, 7.04, 43.52], [-5.71, 3.84, 42.91], [-2.65, 3.87, 42.84], [-1.92, 0.6, 42.19], [-4.18, 5.47, 41.99], [-1.14, 3.38, 41.07], [-4.97, 1.21, 40.85], [-5.71, 5.0, 40.22], [-2.66, 5.03, 40.16], [-3.41, 1.76, 39.53], [-1.13, 6.65, 39.31], [-4.18, 4.56, 38.37], [-6.46, 2.39, 38.15], [-5.72, 6.18, 37.52], [-2.66, 6.21, 37.46], [-1.91, 2.95, 36.84], [-4.19, 0.77, 36.61], [-1.14, 5.75, 35.67], [-4.97, 3.58, 35.45], [-5.71, 0.31, 34.83], [-2.66, 0.34, 34.76], [-3.41, 4.13, 34.14], [-1.13, 1.96, 33.91], [-4.19, 6.95, 33.02], [-6.41, 4.73, 32.84], [-5.69, 1.5, 32.17], [-2.62, 1.55, 32.01], [-1.98, 5.44, 31.64], [-4.14, 3.16, 31.28], [-1.17, 1.06, 30.14], [-4.83, 6.0, 30.11], [-5.63, 2.65, 29.57], [-2.69, 2.87, 29.29], [-3.39, 6.6, 28.7], [-1.06, 4.49, 29.09]], "relaxed_positions_A": [[-8.15, 2.35, 7.36], [-6.11, 1.18, 7.9], [-8.15, 0.0, 9.98], [-8.15, 2.35, 12.05], [-6.11, 1.18, 12.68], [-8.15, 2.35, 14.45], [-6.11, 1.18, 15.08], [-8.15, 0.0, 17.15], [-8.15, 2.35, 19.21], [-6.11, 1.18, 19.84], [-8.15, 2.35, 21.61], [-6.11, 1.19, 22.23], [-8.19, 0.02, 24.23], [-8.13, 2.32, 26.33], [-6.44, 0.92, 27.29], [-10.19, 5.88, 7.36], [-8.15, 4.7, 7.9], [-10.19, 3.53, 9.98], [-10.18, 5.88, 12.05], [-8.15, 4.7, 12.68], [-10.18, 5.88, 14.45], [-8.15, 4.7, 15.08], [-10.18, 3.53, 17.15], [-10.18, 5.88, 19.21], [-8.15, 4.7, 19.84], [-10.18, 5.88, 21.61], [-8.14, 4.69, 22.24], [-10.21, 3.55, 24.3], [-10.17, 5.91, 26.37], [-8.2, 4.74, 26.88], [-4.08, 2.35, 7.36], [-2.04, 1.18, 7.9], [-4.07, 0.0, 9.98], [-4.07, 2.35, 12.05], [-2.04, 1.18, 12.68], [-4.07, 2.35, 14.45], [-2.04, 1.18, 15.08], [-4.07, 0.0, 17.15], [-4.07, 2.35, 19.21], [-2.04, 1.18, 19.84], [-4.07, 2.35, 21.61], [-2.04, 1.2, 22.23], [-4.03, 0.07, 24.36], [-4.44, 2.26, 27.6], [-1.08, 0.53, 27.51], [-6.11, 5.88, 7.36], [-4.08, 4.7, 7.9], [-6.11, 3.53, 9.98], [-6.11, 5.88, 12.05], [-4.07, 4.7, 12.68], [-6.11, 5.88, 14.45], [-4.07, 4.7, 15.08], [-6.11, 3.53, 17.15], [-6.11, 5.88, 19.21], [-4.07, 4.7, 19.84], [-6.11, 5.88, 21.61], [-4.08, 4.69, 22.26], [-6.12, 3.48, 24.23], [-6.16, 5.91, 26.08], [-5.46, 4.21, 27.38], [-0.0, 2.35, 7.36], [-10.19, 1.18, 7.9], [-0.0, 0.0, 9.98], [0.0, 2.35, 12.05], [-10.18, 1.18, 12.68], [0.0, 2.35, 14.45], [-10.18, 1.18, 15.08], [0.0, 0.0, 17.15], [0.0, 2.35, 19.21], [-10.18, 1.18, 19.84], [0.0, 2.35, 21.61], [-10.17, 1.19, 22.21], [-12.17, 0.05, 24.23], [-12.04, 2.24, 26.55], [-10.06, 1.18, 26.67], [-2.04, 5.88, 7.36], [-0.0, 4.7, 7.9], [-2.04, 3.53, 9.98], [-2.04, 5.88, 12.05], [0.0, 4.7, 12.68], [-2.04, 5.88, 14.45], [0.0, 4.7, 15.08], [-2.04, 3.53, 17.15], [-2.04, 5.88, 19.21], [0.0, 4.7, 19.84], [-2.04, 5.88, 21.61], [0.0, 4.69, 22.24], [-2.07, 3.44, 24.48], [-1.84, 6.0, 26.06], [-0.07, 4.68, 27.01], [-7.25, 1.03, 46.21], [-11.17, 6.01, 46.48], [-11.95, 2.5, 45.56], [-8.61, 2.57, 45.49], [-9.63, 6.37, 45.08], [-7.2, 4.26, 44.73], [-10.28, 2.2, 43.92], [-0.4, 7.02, 43.6], [-11.81, 3.82, 42.99], [-8.75, 3.85, 42.92], [-8.02, 0.58, 42.26], [-10.28, 5.45, 42.07], [-7.24, 3.36, 41.15], [-11.07, 1.19, 40.92], [-11.82, 4.98, 40.3], [-8.76, 5.01, 40.24], [-9.51, 1.74, 39.61], [-7.23, 6.63, 39.38], [-10.28, 4.55, 38.45], [-0.34, 2.38, 38.22], [-11.82, 6.17, 37.6], [-8.76, 6.19, 37.54], [-8.02, 2.93, 36.91], [-10.29, 0.76, 36.69], [-7.24, 5.73, 35.75], [-11.07, 3.56, 35.52], [-11.82, 0.3, 34.9], [-8.76, 0.33, 34.84], [-9.51, 4.11, 34.21], [-7.23, 1.94, 33.99], [-10.29, 6.92, 33.08], [-0.38, 4.71, 32.85], [-11.81, 1.47, 32.12], [-8.71, 1.5, 32.11], [-7.96, 5.38, 31.67], [-10.23, 2.97, 31.08], [-7.16, 1.03, 30.34], [-11.0, 5.83, 30.42], [-11.94, 2.67, 29.36], [-8.53, 2.71, 29.41], [-9.54, 6.59, 29.16], [-7.18, 4.42, 29.03], [-1.14, 1.03, 46.21], [-5.06, 6.01, 46.48], [-5.84, 2.5, 45.56], [-2.5, 2.57, 45.49], [-3.52, 6.37, 45.08], [-1.09, 4.26, 44.73], [-4.17, 2.2, 43.92], [-6.51, 7.02, 43.6], [-5.7, 3.82, 42.99], [-2.64, 3.85, 42.92], [-1.91, 0.58, 42.26], [-4.17, 5.45, 42.07], [-1.13, 3.36, 41.15], [-4.96, 1.19, 40.92], [-5.7, 4.98, 40.3], [-2.65, 5.01, 40.24], [-3.4, 1.74, 39.61], [-1.12, 6.63, 39.38], [-4.17, 4.55, 38.45], [-6.45, 2.38, 38.22], [-5.71, 6.17, 37.6], [-2.65, 6.19, 37.54], [-1.9, 2.93, 36.91], [-4.18, 0.76, 36.69], [-1.13, 5.73, 35.75], [-4.96, 3.56, 35.52], [-5.7, 0.3, 34.9], [-2.65, 0.33, 34.84], [-3.4, 4.11, 34.21], [-1.12, 1.94, 33.99], [-4.18, 6.94, 33.08], [-6.4, 4.72, 32.9], [-5.68, 1.49, 32.24], [-2.61, 1.54, 32.08], [-1.97, 5.42, 31.68], [-4.13, 3.14, 31.32], [-1.16, 1.05, 30.19], [-4.82, 5.99, 30.14], [-5.62, 2.62, 29.61], [-2.67, 2.84, 29.33], [-3.39, 6.55, 28.72], [-1.02, 4.46, 29.12]], "largest_force_eV_per_A": 0.027}, "notes_on_the_results": {"warnings": ["The joined cell has rearranged, moving an atom of O in La₂O₂Se by 1.5 Å, and another search could end elsewhere."]}, "run_times": ["structure search with the learned potential PET-MAD and D3 (174 atoms): 398 s on 16 vCPUs (AMD EPYC).", "r²SCAN+rVV10 potentials and edges of a bulk crystal in our DFT code, 2 runs (5 to 12 atoms): 5 to 8 s each on 16 vCPUs (AMD EPYC).", "HSE06 band edges of a bulk crystal in our DFT code, 2 runs (5 to 12 atoms): 7 to 12 s each on 16 vCPUs (AMD EPYC).", "r²SCAN+rVV10 relaxation of a slab in our DFT code, 3 runs (84 to 174 atoms): 60 to 593 s each on 16 vCPUs (AMD EPYC, Intel Xeon).", "r²SCAN+rVV10 single point of a slab in our DFT code, 3 runs (84 to 174 atoms): 58 to 400 s each on 16 vCPUs (Intel Xeon)."]}